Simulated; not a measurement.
{"material": "Pnnm RuAs₂(010) on Pna2₁ CdP₂(100)", "family": "junctions of semiconductors and insulators", "design": {"substrate": "CdP2", "film": "RuAs2", "fit": 1}, "method": "One abrupt interface between two stoichiometric slabs in vacuum, at 0 K, with the film strained to the substrate. Indices are on the axes of each space group's standard setting. Each crystal was relaxed beforehand in r²SCAN+rVV10 in VASP. The learned potential PET-MAD ranked its faces and endings, and with D3 chose the arrangement, and but for magnetic metals and some other magnets set the film's thinning and inner displacements and each slab's far face, which DFT holds as they are. r²SCAN+rVV10 in our DFT code (PAW, 480 eV, dipole correction) relaxed up to 6 Å on each side of the interface, and the same atoms of each slab alone, for up to three pairs of endings. The values are those of the pair with the highest work of separation less the cost of its two cuts, which is the potential's less what the bare slabs gain in DFT. Band edges are those of the unstrained bulk crystals in HSE06, plus any spin–orbit shift from r²SCAN in VASP, lined up by the atoms' potentials in each slab's middle, and followed to the interface along any field there.", "check_against_measurements": {"summary": "The valence offsets were compared with published measurements on 103 pairs, whatever face was measured, and the conduction offsets on 40, many of them derived from measured gaps. They were 0.91 and 0.93 eV off (root mean square). Half of the valence offsets were within 0.38 eV, but 19 missed by over 1 eV, and the worst by 3.9 eV. Sorted afterwards, those with a face that is said to be made neutral by a partly filled plane, or with a warning of a field, did no better than predicting no change, and those with a gap of over 6 eV were about 1.2 eV off. The work and the dipole are unchecked. About a fifth of the library was added after this comparison: most of its magnets, ordered alloys and semimetals, every crystal of over 24 atoms, and those with Pr, Nd or a noble gas.", "properties": {"valence offset": {"bar": "missed, with a mean error in a change of 0.92 eV, against a bar of 0.35 and 1.76 for predicting no change", "least_change_taken_as_resolved": "0.95 eV"}, "conduction offset": {"bar": "missed, with a mean error in a change of 0.70 eV, against a bar of 0.35 and 1.42 for predicting no change", "least_change_taken_as_resolved": "0.95 eV"}}}, "warnings": ["Nothing tests how far the two crystals would react in time, or whether this interface could be grown. Other faces, endings or oxygen contents can give very different values."], "caution": "Some of these results are doubtful; see the notes after them.", "substrate": {"formula": "CdP2", "space_group": "Pna2_1", "lattice_lengths_A": [9.919, 5.402, 5.17], "face": "(100)", "cells_in_the_ending": 1, "outer_planes_before_relaxing": "Cd, P at 0.3 Å, P₂ at 1.5 Å, P at 2.7 Å", "on_the_relaxed_bare_face": "each element's outermost atom lies at a depth of 0.0 Å for P and 0.3 Å for Cd", "hse06_gap_eV": 2.12, "r2scan_rvv10_gap_without_spin_orbit_coupling_eV": 1.6, "spin_orbit_coupling_included": true, "bare_ionisation_energy_eV": 5.06, "bare_electron_affinity_eV": 2.94}, "film": {"formula": "RuAs2", "space_group": "Pnnm", "lattice_lengths_A": [5.427, 6.193, 2.992], "face": "(010)", "cells_in_the_ending": 1, "outer_planes_before_relaxing": "As, Ru at 0.8 Å, As at 1.7 Å", "on_the_relaxed_bare_face": "each element's outermost atom lies at a depth of 0.0 Å for As and 1.0 Å for Ru", "note": "The lattice lengths are the unstrained crystal's, and the bare levels the strained film's.", "hse06_gap_eV": 1.0, "r2scan_rvv10_gap_without_spin_orbit_coupling_eV": 0.62, "spin_orbit_coupling_included": true, "bare_ionisation_energy_eV": 5.88, "bare_electron_affinity_eV": 4.88}, "fit": "5 cells of RuAs₂(010) on 3 of CdP₂(100), with [100] along [010], in 83.8 Å² and 192 atoms; the film is strained by +3.7% and −0.5% in the plane and −0.1% along its normal", "values": {"valence_offset_eV": 0.11, "conduction_offset_eV": -1.01, "work_of_separation_J_per_m2": 1.01, "shortest_distance_across_A": 2.48, "interface_dipole_eV": 0.92, "alignment": "between types I and II, as the two valence edges are nearly level"}, "standard_errors": {}, "definitions": {"valence_offset_eV": "The film's valence edge less the substrate's.", "conduction_offset_eV": "The film's conduction edge less the substrate's.", "work_of_separation_J_per_m2": "The energy to part the interface into two relaxed slabs, with the film still strained.", "shortest_distance_across_A": "The shortest distance between an atom of the substrate and one of the film.", "interface_dipole_eV": "How far joining raises the film's levels against the substrate's, from where a common vacuum level puts them."}, "search": ["the learned potential PET-MAD, with D3's dispersion, relaxed 32 placings, and has a work of separation of 1.29 J/m² for this one", "CdP₂ ends, before relaxing and in one cell of its face, in Cd, P at 0.3 Å, P₂ at 1.5 Å, P at 2.7 Å", "RuAs₂ ends, before relaxing and in one cell of its face, in As, Ru at 0.8 Å, As at 1.7 Å"], "other_endings": [], "bonding": "shortest distance across 2.48 Å (Ru–P, the film's atom first); contacts within 1.17 times their covalent radii and 0.7 Å of both atoms' shortest: Ru–P 3.6 per nm² at 2.48–2.55 Å, As–Cd 4.8 per nm² at 2.55–2.79 Å", "structure": {"cell_A": [[0.0, 5.402, 0.0], [-15.51, 0.0, 0.0], [0.0, 0.0, 56.0]], "symbols": "Cd P P P P Cd Cd P P P P Cd Cd P P P P Cd Cd P P P P Cd Cd P P P P Cd Cd P P P P Cd Cd P P P P Cd Cd P P P P Cd Cd P P P P Cd Cd P P P P Cd Cd P P P P Cd Cd P P P P Cd As Ru As As Ru As As Ru As As Ru As As Ru As As Ru As As Ru As As Ru As As Ru As As Ru As As Ru As As Ru As As Ru As As Ru As As Ru As As Ru As As Ru As As Ru As As Ru As As Ru As As Ru As As Ru As As Ru As As Ru As As Ru As As Ru As As Ru As As Ru As As Ru As As Ru As As Ru As As Ru As As Ru As As Ru As As Ru As As Ru As As Ru As As Ru As As Ru As As Ru As", "substrate_atoms": 72, "positions_from_the_learned_potential_A": [[-7.55, 0.64, 7.06], [-5.82, 2.5, 6.78], [-6.93, 3.84, 8.07], [-9.63, 1.5, 8.22], [-8.55, 3.02, 9.33], [-10.33, 4.85, 9.67], [-7.75, 2.16, 11.56], [-5.96, 0.32, 11.9], [-6.98, 4.18, 13.02], [-9.57, 1.23, 13.15], [-8.55, 5.08, 14.27], [-10.34, 3.24, 14.6], [-7.75, 0.54, 16.52], [-5.96, 2.38, 16.86], [-6.98, 3.93, 17.98], [-9.57, 1.48, 18.11], [-8.55, 3.02, 19.23], [-10.34, 4.86, 19.56], [-7.63, 2.2, 21.46], [-5.83, 0.38, 21.85], [-6.96, 4.28, 22.93], [-9.44, 1.15, 22.95], [-8.51, 5.08, 24.31], [-10.27, 3.25, 24.09], [-2.38, 0.64, 7.06], [-0.65, 2.5, 6.78], [-1.76, 3.84, 8.07], [-4.46, 1.5, 8.22], [-3.38, 3.02, 9.33], [-5.16, 4.85, 9.67], [-2.58, 2.16, 11.56], [-0.79, 0.32, 11.9], [-1.81, 4.18, 13.02], [-4.4, 1.23, 13.15], [-3.38, 5.08, 14.27], [-5.17, 3.24, 14.6], [-2.58, 0.54, 16.52], [-0.79, 2.38, 16.86], [-1.81, 3.93, 17.98], [-4.4, 1.48, 18.11], [-3.38, 3.02, 19.23], [-5.17, 4.86, 19.56], [-2.55, 2.16, 21.43], [-0.78, 0.35, 21.73], [-1.89, 4.25, 22.8], [-4.21, 1.22, 23.09], [-3.17, 5.1, 24.36], [-5.06, 3.36, 24.24], [-12.72, 0.64, 7.06], [-10.99, 2.5, 6.78], [-12.1, 3.84, 8.07], [-14.8, 1.5, 8.22], [-13.72, 3.02, 9.33], [-15.5, 4.85, 9.67], [-12.92, 2.16, 11.56], [-11.13, 0.32, 11.9], [-12.15, 4.18, 13.02], [-14.74, 1.23, 13.15], [-13.72, 5.08, 14.27], [-15.51, 3.24, 14.6], [-12.92, 0.54, 16.52], [-11.13, 2.38, 16.86], [-12.15, 3.93, 17.98], [-14.74, 1.48, 18.11], [-13.72, 3.02, 19.23], [-15.51, 4.86, 19.56], [-12.86, 2.22, 21.48], [-11.14, 0.33, 21.82], [-12.25, 4.27, 23.01], [-14.66, 1.12, 22.93], [-13.92, 5.01, 24.32], [-0.1, 3.14, 24.1], [-11.35, 4.64, 49.22], [-12.9, 2.93, 48.33], [-11.34, 1.12, 47.61], [-12.89, 3.8, 46.14], [-11.34, 0.16, 45.33], [-12.89, 1.9, 44.5], [-11.35, 4.62, 43.07], [-12.9, 2.85, 42.25], [-11.35, 1.09, 41.42], [-12.9, 3.79, 39.98], [-11.35, 0.15, 39.15], [-12.9, 1.92, 38.33], [-11.35, 4.62, 36.88], [-12.9, 2.85, 36.06], [-11.35, 1.09, 35.24], [-12.9, 3.79, 33.79], [-11.35, 0.15, 32.97], [-12.9, 1.92, 32.14], [-11.35, 4.59, 30.74], [-12.88, 2.86, 29.88], [-11.32, 1.08, 29.12], [-12.8, 3.8, 27.62], [-11.24, 0.21, 26.94], [-12.67, 2.0, 25.96], [-14.45, 4.64, 49.22], [-0.49, 2.93, 48.33], [-14.45, 1.12, 47.61], [-0.48, 3.8, 46.14], [-14.44, 0.16, 45.33], [-0.49, 1.9, 44.5], [-14.45, 4.62, 43.07], [-0.49, 2.85, 42.25], [-14.45, 1.09, 41.42], [-0.49, 3.79, 39.98], [-14.45, 0.15, 39.15], [-0.49, 1.92, 38.33], [-14.45, 4.62, 36.88], [-0.49, 2.85, 36.06], [-14.45, 1.09, 35.24], [-0.49, 3.79, 33.79], [-14.45, 0.15, 32.97], [-0.49, 1.92, 32.14], [-14.45, 4.62, 30.66], [-0.49, 2.86, 29.81], [-14.4, 1.08, 28.99], [-0.49, 3.94, 27.45], [-14.09, 0.2, 26.69], [-0.48, 1.7, 26.2], [-2.04, 4.64, 49.22], [-3.6, 2.93, 48.33], [-2.04, 1.12, 47.61], [-3.59, 3.8, 46.14], [-2.04, 0.16, 45.33], [-3.59, 1.9, 44.5], [-2.04, 4.62, 43.07], [-3.59, 2.85, 42.25], [-2.04, 1.09, 41.42], [-3.59, 3.79, 39.98], [-2.04, 0.15, 39.15], [-3.59, 1.92, 38.33], [-2.04, 4.62, 36.88], [-3.59, 2.85, 36.06], [-2.04, 1.09, 35.24], [-3.59, 3.79, 33.79], [-2.04, 0.15, 32.97], [-3.59, 1.92, 32.14], [-2.02, 4.62, 30.67], [-3.6, 2.87, 29.9], [-2.07, 1.1, 29.0], [-3.69, 3.93, 27.73], [-2.39, 0.25, 26.68], [-3.84, 2.05, 26.24], [-5.15, 4.64, 49.22], [-6.7, 2.93, 48.33], [-5.14, 1.12, 47.61], [-6.69, 3.8, 46.14], [-5.14, 0.16, 45.33], [-6.69, 1.9, 44.5], [-5.14, 4.62, 43.07], [-6.7, 2.85, 42.25], [-5.14, 1.09, 41.42], [-6.7, 3.79, 39.98], [-5.15, 0.15, 39.15], [-6.7, 1.92, 38.33], [-5.14, 4.62, 36.88], [-6.7, 2.85, 36.06], [-5.14, 1.09, 35.24], [-6.7, 3.79, 33.79], [-5.15, 0.15, 32.97], [-6.7, 1.92, 32.14], [-5.15, 4.6, 30.74], [-6.73, 2.87, 29.91], [-5.19, 1.09, 29.13], [-6.76, 3.83, 27.66], [-5.29, 0.23, 26.96], [-6.71, 2.01, 26.03], [-8.25, 4.64, 49.22], [-9.8, 2.93, 48.33], [-8.24, 1.12, 47.61], [-9.79, 3.8, 46.14], [-8.24, 0.16, 45.33], [-9.79, 1.9, 44.5], [-8.25, 4.62, 43.07], [-9.8, 2.85, 42.25], [-8.25, 1.09, 41.42], [-9.8, 3.79, 39.98], [-8.25, 0.15, 39.15], [-9.8, 1.92, 38.33], [-8.25, 4.62, 36.88], [-9.8, 2.85, 36.06], [-8.25, 1.09, 35.24], [-9.8, 3.79, 33.79], [-8.25, 0.15, 32.97], [-9.8, 1.92, 32.14], [-8.24, 4.63, 30.72], [-9.77, 2.87, 29.92], [-8.24, 1.1, 29.07], [-9.76, 3.89, 27.74], [-8.25, 0.24, 26.75], [-9.81, 2.0, 26.26]], "relaxed_positions_A": [[-7.55, 0.64, 7.06], [-5.82, 2.5, 6.78], [-6.93, 3.84, 8.07], [-9.63, 1.5, 8.22], [-8.55, 3.02, 9.33], [-10.33, 4.85, 9.67], [-7.75, 2.16, 11.56], [-5.96, 0.32, 11.9], [-6.98, 4.18, 13.02], [-9.57, 1.23, 13.15], [-8.55, 5.08, 14.27], [-10.34, 3.24, 14.6], [-7.75, 0.54, 16.52], [-5.96, 2.38, 16.86], [-6.98, 3.93, 17.98], [-9.57, 1.48, 18.11], [-8.55, 3.02, 19.23], [-10.34, 4.86, 19.56], [-7.61, 2.18, 21.44], [-5.82, 0.36, 21.86], [-6.97, 4.27, 22.94], [-9.42, 1.12, 22.94], [-8.49, 5.09, 24.34], [-10.24, 3.25, 24.05], [-2.38, 0.64, 7.06], [-0.65, 2.5, 6.78], [-1.76, 3.84, 8.07], [-4.46, 1.5, 8.22], [-3.38, 3.02, 9.33], [-5.16, 4.85, 9.67], [-2.58, 2.16, 11.56], [-0.79, 0.32, 11.9], [-1.81, 4.18, 13.02], [-4.4, 1.23, 13.15], [-3.38, 5.08, 14.27], [-5.17, 3.24, 14.6], [-2.58, 0.54, 16.52], [-0.79, 2.38, 16.86], [-1.81, 3.93, 17.98], [-4.4, 1.48, 18.11], [-3.38, 3.02, 19.23], [-5.17, 4.86, 19.56], [-2.54, 2.11, 21.41], [-0.79, 0.29, 21.77], [-1.92, 4.2, 22.83], [-4.22, 1.21, 23.1], [-3.18, 5.13, 24.4], [-5.06, 3.34, 24.24], [-12.72, 0.64, 7.06], [-10.99, 2.5, 6.78], [-12.1, 3.84, 8.07], [-14.8, 1.5, 8.22], [-13.72, 3.02, 9.33], [-15.5, 4.85, 9.67], [-12.92, 2.16, 11.56], [-11.13, 0.32, 11.9], [-12.15, 4.18, 13.02], [-14.74, 1.23, 13.15], [-13.72, 5.08, 14.27], [-15.51, 3.24, 14.6], [-12.92, 0.54, 16.52], [-11.13, 2.38, 16.86], [-12.15, 3.93, 17.98], [-14.74, 1.48, 18.11], [-13.72, 3.02, 19.23], [-15.51, 4.86, 19.56], [-12.87, 2.2, 21.49], [-11.14, 0.3, 21.84], [-12.26, 4.25, 23.04], [-14.66, 1.09, 22.97], [-13.92, 5.01, 24.39], [-0.08, 3.12, 24.1], [-11.36, 4.67, 49.28], [-12.91, 2.96, 48.39], [-11.36, 1.16, 47.67], [-12.9, 3.83, 46.2], [-11.35, 0.2, 45.39], [-12.9, 1.93, 44.56], [-11.36, 4.65, 43.13], [-12.91, 2.89, 42.31], [-11.36, 1.12, 41.48], [-12.91, 3.82, 40.04], [-11.36, 0.19, 39.21], [-12.91, 1.95, 38.39], [-11.36, 4.65, 36.94], [-12.91, 2.89, 36.12], [-11.36, 1.12, 35.3], [-12.91, 3.82, 33.85], [-11.36, 0.19, 33.03], [-12.91, 1.95, 32.2], [-11.36, 4.62, 30.79], [-12.9, 2.88, 29.94], [-11.33, 1.11, 29.19], [-12.82, 3.82, 27.67], [-11.24, 0.24, 27.03], [-12.71, 2.04, 25.99], [-14.46, 4.67, 49.28], [-0.51, 2.96, 48.39], [-14.46, 1.16, 47.67], [-0.5, 3.83, 46.2], [-14.46, 0.2, 45.39], [-0.5, 1.93, 44.56], [-14.46, 4.65, 43.13], [-0.5, 2.89, 42.31], [-14.46, 1.12, 41.48], [-0.5, 3.82, 40.04], [-14.46, 0.19, 39.21], [-0.5, 1.95, 38.39], [-14.46, 4.65, 36.94], [-0.5, 2.89, 36.12], [-14.46, 1.12, 35.3], [-0.5, 3.82, 33.85], [-14.46, 0.19, 33.03], [-0.5, 1.95, 32.2], [-14.46, 4.65, 30.73], [-0.51, 2.89, 29.88], [-14.41, 1.11, 29.05], [-0.5, 3.95, 27.51], [-14.08, 0.25, 26.79], [-0.49, 1.72, 26.24], [-2.06, 4.67, 49.28], [-3.61, 2.96, 48.39], [-2.05, 1.16, 47.67], [-3.6, 3.83, 46.2], [-2.05, 0.2, 45.39], [-3.6, 1.93, 44.56], [-2.05, 4.65, 43.13], [-3.61, 2.89, 42.31], [-2.05, 1.12, 41.48], [-3.61, 3.82, 40.04], [-2.05, 0.19, 39.21], [-3.61, 1.95, 38.39], [-2.05, 4.65, 36.94], [-3.61, 2.89, 36.12], [-2.05, 1.12, 35.3], [-3.61, 3.82, 33.85], [-2.05, 0.19, 33.03], [-3.61, 1.95, 32.2], [-2.03, 4.65, 30.73], [-3.61, 2.9, 29.95], [-2.07, 1.12, 29.06], [-3.68, 3.95, 27.78], [-2.43, 0.28, 26.74], [-3.82, 2.09, 26.27], [-5.16, 4.67, 49.28], [-6.71, 2.96, 48.39], [-5.15, 1.16, 47.67], [-6.7, 3.83, 46.2], [-5.15, 0.2, 45.39], [-6.7, 1.93, 44.56], [-5.16, 4.65, 43.13], [-6.71, 2.89, 42.31], [-5.16, 1.12, 41.48], [-6.71, 3.82, 40.04], [-5.16, 0.19, 39.21], [-6.71, 1.95, 38.39], [-5.16, 4.65, 36.94], [-6.71, 2.89, 36.12], [-5.16, 1.12, 35.3], [-6.71, 3.82, 33.85], [-5.16, 0.19, 33.03], [-6.71, 1.95, 32.2], [-5.17, 4.62, 30.79], [-6.74, 2.89, 29.96], [-5.21, 1.12, 29.19], [-6.77, 3.85, 27.7], [-5.32, 0.26, 27.02], [-6.73, 2.03, 26.06], [-8.26, 4.67, 49.28], [-9.81, 2.96, 48.39], [-8.25, 1.16, 47.67], [-9.8, 3.83, 46.2], [-8.25, 0.2, 45.39], [-9.8, 1.93, 44.56], [-8.26, 4.65, 43.13], [-9.81, 2.89, 42.31], [-8.26, 1.12, 41.48], [-9.81, 3.82, 40.04], [-8.26, 0.19, 39.21], [-9.81, 1.95, 38.39], [-8.26, 4.65, 36.94], [-9.81, 2.89, 36.12], [-8.26, 1.12, 35.3], [-9.81, 3.82, 33.85], [-8.26, 0.19, 33.03], [-9.81, 1.95, 32.2], [-8.26, 4.67, 30.78], [-9.77, 2.9, 29.98], [-8.26, 1.13, 29.12], [-9.76, 3.91, 27.79], [-8.26, 0.29, 26.81], [-9.85, 2.04, 26.27]], "largest_force_eV_per_A": 0.031}, "notes_on_the_results": {"warnings": ["The joined cell has next to no gap in r²SCAN, so the offsets depend on how the states there are filled."]}, "run_times": ["structure search with the learned potential PET-MAD and D3 (192 atoms): 365 s on 16 vCPUs (AMD EPYC).", "r²SCAN+rVV10 potentials and edges of a bulk crystal in our DFT code, 2 runs (6 to 12 atoms): 7 to 9 s each on 16 vCPUs (AMD EPYC).", "HSE06 band edges of a bulk crystal in our DFT code, 2 runs (6 to 12 atoms): 8 to 13 s each on 16 vCPUs (AMD EPYC).", "r²SCAN+rVV10 relaxation of a slab in our DFT code, 3 runs (72 to 192 atoms): 104 to 1,596 s each on 16 vCPUs (AMD EPYC, Intel Xeon).", "r²SCAN+rVV10 single point of a slab in our DFT code, 3 runs (72 to 192 atoms): 41 to 491 s each on 16 vCPUs (AMD EPYC)."]}